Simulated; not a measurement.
{"series": "Adsorption of the compounds MCl4 on AlN(0001), with three F for every four top Al atoms", "what_changes": "the central atom M", "about": "These values are gathered from the members' own records, and the series may have further members that aren't given here. A pair of members is compared in the methods that have both. The methods disagree on it if two put it in opposite orders, each by more than any stated margin, and it's otherwise too close to tell if one is within that margin. Signs are counted likewise. A percentage is null where the mean size is within the margin. Agreement between methods doesn't show that they're right.", "quantities": [{"quantity": "adsorption energy, in eV", "methods_and_checks": ["Plane-wave PAW DFT, with one adsorbate in a periodic slab's cell. A learned potential proposed the poses, r²SCAN+rVV10 relaxed the best, and the other functionals took its lowest structure, which they relaxed again on metals and left as it was elsewhere, so another form may be lower in them. Each value is for the lowest structure found in which the adsorbate stays whole, counted from the clean slab and the free adsorbate, and is negative for binding. A member that reacted in every start, or in effect in its lowest structure, is missing. Reactions weren't searched for and no barrier was calculated, so a member with no remark on a lower product may be only metastable too. Members can also differ in their cell, as each one's coverage shows, and unlike surfaces in their slab's thickness and in how fully they're ended."], "members": [{"member": "SiCl4", "note": "1.0 per nm²; Si bonded to the surface's F at 1.67 Å, with 6 Al–F bonds of the slab opened; the search also met a lower product of a reaction, at -1.70 eV in r²SCAN+rVV10; its class is unchecked against measurements", "r²SCAN+rVV10": -1.48, "rev-vdW-DF2": -1.03, "RPBE-D3": -0.99, "HSE06-D3": -1.69, "ωB97M-V": -1.32}, {"member": "TiCl4", "note": "1.0 per nm²; Ti bonded to the surface's F at 2.01 Å, with 5 Al–F bonds of the slab opened; its class is unchecked against measurements", "r²SCAN+rVV10": -2.82, "rev-vdW-DF2": -2.27, "RPBE-D3": -2.3, "HSE06-D3": -3.01, "ωB97M-V": -2.68}, {"member": "ZrCl4", "note": "1.0 per nm²; Zr bonded to the surface's F at 2.13 Å, with 5 Al–F bonds of the slab opened; its class is unchecked against measurements", "r²SCAN+rVV10": -3.45, "rev-vdW-DF2": -2.85, "RPBE-D3": -2.83, "HSE06-D3": -3.65, "ωB97M-V": -3.4}, {"member": "HfCl4", "note": "1.0 per nm²; Hf bonded to the surface's F at 2.12 Å, with 5 Al–F bonds of the slab opened; its class is unchecked against measurements", "r²SCAN+rVV10": -3.41, "rev-vdW-DF2": -2.8, "RPBE-D3": -2.74, "HSE06-D3": -3.6, "ωB97M-V": -3.35}], "agreement": {"margin": 0.05, "all methods": {"on_each_member's_sign": {"agree": 4, "disagree": 0}, "on_each_pair's_order": {"agree": 5, "disagree": 0, "too_close_to_tell": 1}}, "rev-vdW-DF2 against r²SCAN+rVV10": {"on_each_member's_sign": {"agree": 4, "disagree": 0}, "on_each_pair's_order": {"agree": 5, "disagree": 0, "too_close_to_tell": 1}, "mean_difference": 0.552, "mean_absolute_difference_as_percent_of_the_mean_size": 19.8, "mean_absolute_difference_in_changes_between_members_as_percent_of_their_mean_size": 8.2}, "RPBE-D3 against r²SCAN+rVV10": {"on_each_member's_sign": {"agree": 4, "disagree": 0}, "on_each_pair's_order": {"agree": 5, "disagree": 0, "too_close_to_tell": 1}, "mean_difference": 0.575, "mean_absolute_difference_as_percent_of_the_mean_size": 20.6, "mean_absolute_difference_in_changes_between_members_as_percent_of_their_mean_size": 9.8}, "HSE06-D3 against r²SCAN+rVV10": {"on_each_member's_sign": {"agree": 4, "disagree": 0}, "on_each_pair's_order": {"agree": 5, "disagree": 0, "too_close_to_tell": 1}, "mean_difference": -0.197, "mean_absolute_difference_as_percent_of_the_mean_size": 7.1, "mean_absolute_difference_in_changes_between_members_as_percent_of_their_mean_size": 1.1}, "ωB97M-V against r²SCAN+rVV10": {"on_each_member's_sign": {"agree": 4, "disagree": 0}, "on_each_pair's_order": {"agree": 5, "disagree": 0, "too_close_to_tell": 1}, "mean_difference": 0.102, "mean_absolute_difference_as_percent_of_the_mean_size": 3.7, "mean_absolute_difference_in_changes_between_members_as_percent_of_their_mean_size": 6.3}}}]}